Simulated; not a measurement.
{"property": "nucleation of a metal on a surface: a small cluster, flat against heaped", "metal": "W", "atoms": 4, "substrate": "Ir(111)", "series": ["W clusters on Ir(111), by the number of atoms", "Clusters of 4 atoms on Ir(111), by the metal", "Clusters of 4 W atoms, by the substrate"], "slab": "The slab was cut from the bulk crystal, and its lowest 32 atoms are held. Its cell has 64 atoms.", "method": "Plane-wave PAW DFT, with a dipole correction, a 3×3 k-mesh and 0.15 eV of Gaussian smearing, from which the energies are extrapolated to none. r²SCAN+rVV10 (cutoff 570 eV) chose the structures. RPBE (420 eV) and PBEsol (420 eV) relaxed those again wherever they give a value, with no wider search. Each of these has its own lattice constant. In the DFT code each final energy had a search for lower electronic states with collinear spins, which doesn't try every magnetic order. There is no spin–orbit, zero-point or thermal term, and no vibrations were calculated. The free atom is in each method's lowest state, which needn't be the real atom's.", "search": "The learned potentials PET-MAD-S v1.6.0 and PET-OMat-S v1.0.0 (with D3) relaxed 200 random, grown and altered starts, and any that split or came within 4.3 Å of its periodic image was dropped. r²SCAN+rVV10 at 450 eV on a 2×2 k-mesh shifted off Γ began to relax 9 of their low structures, and went on with 2, of which 2 had the full settings. A potential also chose some of the relaxations' steps, but every structure here ends on DFT's own forces (at most 0.06 eV/Å, or 0.08 in the other relaxed methods).", "definitions": "A cluster is heaped if an atom sits on top of others, or stands over 1.2 Å above one and clearly further from the slab, so an upright one counts. Any other is called flat, and can be tilted, puckered or even three-dimensional. Either may be a saddle. One under which a bond of the slab has parted counts apart, as reacted. Reactions, alloying and defects weren't searched for. But for their difference, the energies are of the lower of flat and heaped, and a positive binding is a gain.", "known_errors": "This method missed our own marks against measurements. In r²SCAN+rVV10, dimers' binding on metals had a median error of 47% (0.09 eV; always guessing the measured median gives 34%), too strong in 6 of 14, with the right sign in 10 of 11 changes over 0.1 eV. Lone atoms' binding, nearly all on metals, had a median error of 26% (0.53 eV; always guessing the measured median gives 15%), too strong in 21 of 26, with the right sign in 48 of 62 changes over 0.1 eV. Whether the flat cluster of six is the lower gave the observed wetting in 50 of 59 pairs, and wrongly said 'wets' in 9 and 'does not wet' in 0, while guessing that metals alone are wetted gets 50. No nitride, silica or passivated face was among these. A search of twice the effort from another seed, on 25 random pairs of this sort, ended over 0.1 eV lower for 8 of 129 structures and as much higher for 1 (by at most 1.2 eV, or 11% of that one's binding against free atoms). It found 6 forms that the first hadn't, and missed 3. With a denser mesh (and a metal one layer thicker) or a wider sheet, the binding per atom of 12 clusters of four against free atoms moved by at most 0.09 eV (2%). Heaped less flat moved by at most 0.11 eV (10% of its mean size), but for one case whose new search missed the lowest heap, by 2.0 eV.", "energies_eV": {"heaped less flat, for the whole cluster (positive if flat is lower)": {"r²SCAN+rVV10": 1.05, "RPBE": 0.68, "PBEsol": 1.1}, "binding per atom, against lone adatoms": {"r²SCAN+rVV10": 0.24, "RPBE": 0.19, "PBEsol": 0.31}, "binding of the last atom, against a lone adatom": {"r²SCAN+rVV10": 0.18, "RPBE": 0.12, "PBEsol": 0.33}, "energy per atom over the bulk metal": {"r²SCAN+rVV10": 1.45, "RPBE": 1.34, "PBEsol": 1.42}, "binding per atom, against free atoms": {"r²SCAN+rVV10": 6.9, "RPBE": 6.32, "PBEsol": 7.72}, "binding against two clusters, of 2 and 2 atoms": {"r²SCAN+rVV10": 1.47, "RPBE": 1.38, "PBEsol": 1.74}}, "agreement_on_the_sign": {"heaped less flat, for the whole cluster (positive if flat is lower)": "all 3 methods agree", "binding per atom, against lone adatoms": "all 3 methods agree"}, "structures_in_r²SCAN+rVV10": {"surface_cell_ang": [[10.84, 0.0], [5.42, 9.39]], "flat": {"shape": "planar", "raised_atoms": 0, "distances_between_neighbours_ang": [2.53, 2.53, 2.55, 2.55, 2.7], "each_atom's_nearest_in_the_slab_ang": ["Ir 2.55, Ir 2.55, Ir 2.55", "Ir 2.58, Ir 2.59, Ir 2.61", "Ir 2.58, Ir 2.59, Ir 2.61", "Ir 2.51, Ir 2.51, Ir 2.76"], "heights_over_the_clean_slab's_highest_atom_but_H_ang": [2.05, 2.08, 2.08, 2.11], "largest_move_of_a_slab_atom_but_H_ang": 0.12, "bader_charge_e": 2.06, "atoms'_Hirshfeld_moments_muB": [0.3, 0.1, 0.1, 0.0], "moment_of_the_cell_muB": 0.7, "work_function_eV": 4.16, "binding_within_the_cluster_lifted_off_and_frozen_eV": 11.47, "binding_of_that_frozen_cluster_to_the_slab_eV": 16.14, "distance_to_its_periodic_image_ang": 7.4, "atoms_from_its_middle_ang": ["W 0.00 2.16 -0.03", "W -1.35 -0.01 0.00", "W 1.35 0.00 0.00", "W 0.00 -2.14 0.03"], "nearest_slab_atoms_ang": ["Ir 1.41 -1.70 -1.99", "Ir -1.41 -1.70 -1.99", "Ir 1.40 3.04 -1.97", "Ir 0.00 0.67 -2.10", "Ir -1.40 3.04 -1.97", "Ir 2.80 0.69 -2.02", "Ir -2.80 0.69 -2.01", "Ir 0.00 -4.04 -1.97"]}, "heaped": {"shape": "three-dimensional", "raised_atoms": 1, "distances_between_neighbours_ang": [2.46, 2.46, 2.46, 2.83, 2.83, 2.83], "each_atom's_nearest_in_the_slab_ang": ["Ir 2.47, Ir 2.47, Ir 2.50", "Ir 2.47, Ir 2.47, Ir 2.50", "Ir 4.04", "Ir 2.47, Ir 2.47, Ir 2.50"], "heights_over_the_clean_slab's_highest_atom_but_H_ang": [1.98, 1.98, 3.82, 1.98], "largest_move_of_a_slab_atom_but_H_ang": 0.17, "bader_charge_e": 2.13, "atoms'_Hirshfeld_moments_muB": [0.0, 0.0, 0.0, 0.0], "moment_of_the_cell_muB": 0.0, "work_function_eV": 3.81, "binding_within_the_cluster_lifted_off_and_frozen_eV": 11.01, "binding_of_that_frozen_cluster_to_the_slab_eV": 15.54, "distance_to_its_periodic_image_ang": 8.0, "atoms_from_its_middle_ang": ["W 1.41 0.82 -0.46", "W 0.00 -1.63 -0.46", "W 0.00 0.00 1.38", "W -1.41 0.82 -0.46"], "nearest_slab_atoms_ang": ["Ir -1.43 -0.83 -2.30", "Ir 1.44 -0.83 -2.30", "Ir 0.00 1.66 -2.30", "Ir -2.81 1.63 -2.38", "Ir 0.00 -3.25 -2.38", "Ir 2.81 1.62 -2.38"]}}, "lone_adatom": {"binding_against_the_free_atom_eV": {"r²SCAN+rVV10": 6.66, "RPBE": 6.13, "PBEsol": 7.41}, "in_r²SCAN+rVV10": {"each_atom's_nearest_in_the_slab_ang": ["Ir 2.34, Ir 2.34, Ir 2.34"], "heights_over_the_clean_slab's_highest_atom_but_H_ang": [1.74], "largest_move_of_a_slab_atom_but_H_ang": 0.18, "bader_charge_e": 0.86, "atoms'_Hirshfeld_moments_muB": [0.0], "moment_of_the_cell_muB": 0.0, "work_function_eV": 4.56}}, "free_atom's_unpaired_electrons": {"r²SCAN+rVV10": 6.0, "RPBE": 6.0, "PBEsol": 6.0}, "bulk_metal_cohesive_energy_eV": {"r²SCAN+rVV10": 8.35, "RPBE": 7.65, "PBEsol": 9.14}, "clean_slab_in_r²SCAN+rVV10": {"work_function_eV": 5.57}, "other_runs": "Those of the lone adatom, the clean slab and the other references are in this pair's record of two atoms, and each smaller cluster's in its own.", "run_times": ["search for a cluster's structures on the learned potential PET-MAD-S v1.6.0 (68 atoms): 357 s on 8 vCPUs (AMD EPYC).", "search for a cluster's structures on the learned potential PET-OMat-S v1.0.0 (68 atoms): 220 s on 8 vCPUs (AMD EPYC).", "r²SCAN+rVV10 points of a first look at a cluster (first steps chosen on PET-MAD-S v1.6.0, corrected to them), in the DFT code, 5 runs (68 atoms): 382 to 685 s each on 8 vCPUs (AMD EPYC 9755, Intel Xeon).", "r²SCAN+rVV10 points of a first look at a cluster (first steps chosen on PET-OMat-S v1.0.0, corrected to them), in the DFT code, 4 runs (68 atoms): 448 to 838 s each on 8 vCPUs (AMD EPYC 9755).", "r²SCAN+rVV10 points that relax a cluster, with the search for lower states (first steps chosen on PET-MAD-S v1.6.0, corrected to them), in the DFT code, 2 runs (68 atoms): 2,308 to 9,008 s each on 16 vCPUs (Intel Xeon).", "RPBE points that relax a cluster, with the search for lower states (first steps chosen on PET-MAD-S v1.6.0, corrected to them), in the DFT code, 2 runs (68 atoms): 363 to 670 s each on 16 vCPUs (Intel Xeon, Intel Xeon 6975P-C).", "PBEsol points that relax a cluster, with the search for lower states (first steps chosen on PET-MAD-S v1.6.0, corrected to them), in the DFT code, 2 runs (68 atoms): 325 to 451 s each on 16 vCPUs (AMD EPYC, Intel Xeon).", "r²SCAN+rVV10 single points of a cluster lifted off its slab, with the search for lower states, in the DFT code, 2 runs (4 atoms): 677 to 1,570 s each on 8 vCPUs (AMD EPYC 9755, Intel Xeon)."]}